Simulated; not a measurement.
{"formula": "CaLaCu2", "space_group": "P2_1/m", "property": "orbital make-up of the electronic states", "method": {"name": "r²SCAN, with Löwdin's projections of the states", "program": "our DFT code", "known_error": "In our tests on 61 crystals, our DFT code and VASP agreed within 0.05 eV on a centre and 1 point on a share nine times in ten, but another choice of orbitals often changes a share by 10 to 60% of itself, and typically moves a centre by 0.1 eV, or by 0.3 for an early metal's d and 0.7 for a metal's p."}, "notes": ["Our DFT code projects the states on free atoms' orbitals, made orthogonal by Löwdin's method, and our own script averages over energy, so counts and shares are approximate.", "A shell's centre is the mean energy of the middle 80% of its filled states, over all its element's atoms, and its marks are the means around their 10% and 90% points. Its count includes its share of the bonds, so a formally empty shell has one too.", "Energies are from the Fermi level, and states are counted down to −12 eV, or −17 for La 5d. A shell may have gaps between its marks, so its centre is a mean and needn't be a level. Weight in a distant band can pull a mark far out, and the centre too.", "Densities of states are of both spins, and are converged to about 5%, except beside narrow peaks and in dips. Those at the Fermi level are averaged over about 0.1 eV, so beside a steep edge they take in its tail.", "The rest of the states lies in shells that aren't named, such as most elements' outer s, or in no orbital, as between the atoms. Most metals' empty p shells aren't projected on, so their neighbours' counts and shares take in part of that weight.", "The empty d shell of Ca is projected on for the shares, and not for the counts.", "The d shells of Ca and La are wide enough to take in part of the neighbours' states, so their weight in the filled states and at the Fermi level can be too high.", "The f shell of La is empty in the free atom, so its count is mixed in from other states, and its weight in the filled states and at the Fermi level depends much on the projection."], "caution": "The crystal's structure or ground state is in some doubt; see the notes after the results.", "values": {"filled_shells": {"La 5d": {"electrons_per_atom": 2.7, "centre_eV": -1.73, "lower_mark_eV": -4.0, "upper_mark_eV": -0.2}, "La 4f": {"electrons_per_atom": 0.1, "centre_eV": -1.76, "lower_mark_eV": -3.6, "upper_mark_eV": -0.2}, "Cu 3d": {"electrons_per_atom": 9.7, "centre_eV": -3.17, "lower_mark_eV": -3.7, "upper_mark_eV": -2.6}}, "states_at_the_fermi_level_per_eV_per_atom": 0.63, "mean_states_per_eV_per_atom_in_ranges_from_the_fermi_level": {"−1.5 to 0 eV": 0.5, "−0.3 to 0 eV": 0.62, "0 to 0.3 eV": 0.73, "0 to 1.5 eV": 1.0}, "shares_at_the_fermi_level_percent": {"La 5d": 48, "Ca 3d": 16, "Cu 3d": 4, "La 4f": 4, "the rest": 27}, "states_at_the_fermi_level_per_eV_per_atom_of_its_element": {"Ca 3d": 0.41, "La 5d": 1.23, "La 4f": 0.1, "Cu 3d": 0.053}}, "structure": {"cell": {"a": 5.859, "b": 4.364, "c": 7.666, "beta": 93.96}, "sites": [["Ca", "2e", 0.1314, 0.25, 0.1803], ["La", "2e", 0.3612, 0.25, 0.6843], ["Cu", "2e", 0.6022, 0.25, 0.034], ["Cu", "2e", 0.8891, 0.25, 0.5251]], "relaxed_in": "r²SCAN", "starting_structure": "a guess, made by putting other elements into another crystal's structure, and relaxing or resizing it with learned potentials"}, "ground_state": {"method": "r²SCAN", "program": "our DFT code", "energy_above_hull_meV_per_atom": 4, "magnetic_order": "none"}, "notes_on_the_results": {"notes": ["Within 1.5 eV of the Fermi level the density of states, per eV and atom and averaged over about 0.1 eV, is highest (1.28) at the upper end of that range. Within 1.5 eV of the Fermi level it is lowest (0.13) at −1.45 eV.", "The remaining notes are on the crystal's structure and ground state.", "Learned potentials relaxed some other structures of this formula and put them higher, and DFT didn't calculate them, so one may still be lower."]}, "run_times": {"this_property": ["Our DFT code, r²SCAN single point with density of states, 2 runs (8 atoms, 240 k-points, 1,485-point k-mesh for the density of states): 38 to 41 s each on 16 vCPUs (AMD EPYC).", "Of these, the runs added for the analysis of the shells (methods run: r²SCAN) used 11 vCPU-minutes.", "Of these, the runs added for the analysis of the Fermi level (methods run: r²SCAN) used 10 vCPU-minutes.", "A calculation may also rest on runs that weren't added for it."]}}